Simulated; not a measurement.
{"material": "P6₃mc BeO(10-10) on R3m InSe(0001)", "family": "junctions of semiconductors and insulators", "design": {"substrate": "InSe R3m", "film": "BeO", "fit": 1}, "method": "One abrupt interface between two stoichiometric slabs in vacuum, at 0 K, with the film strained to the substrate. Indices are on the axes of each space group's standard setting. Each crystal was relaxed beforehand in r²SCAN+rVV10 in VASP. The learned potential PET-MAD ranked its faces and endings, and with D3 chose the arrangement, and but for magnetic metals and some other magnets set the film's thinning and inner displacements and each slab's far face, which DFT holds as they are. r²SCAN+rVV10 in our DFT code (PAW, 480 eV, dipole correction) relaxed up to 6 Å on each side of the interface, and the same atoms of each slab alone, for up to three pairs of endings. The values are those of the pair with the highest work of separation less the cost of its two cuts, which is the potential's less what the bare slabs gain in DFT. Band edges are those of the unstrained bulk crystals in HSE06, plus any spin–orbit shift from r²SCAN in VASP, lined up by the atoms' potentials in each slab's middle, and followed to the interface along any field there.", "check_against_measurements": {"summary": "The valence offsets were compared with published measurements on 103 pairs, whatever face was measured, and the conduction offsets on 40, many of them derived from measured gaps. They were 0.91 and 0.93 eV off (root mean square). Half of the valence offsets were within 0.38 eV, but 19 missed by over 1 eV, and the worst by 3.9 eV. Sorted afterwards, those with a face that is said to be made neutral by a partly filled plane, or with a warning of a field, did no better than predicting no change, and those with a gap of over 6 eV were about 1.2 eV off. The work and the dipole are unchecked. About a fifth of the library was added after this comparison: most of its magnets, ordered alloys and semimetals, every crystal of over 24 atoms, and those with Pr, Nd or a noble gas.", "properties": {"valence offset": {"bar": "missed, with a mean error in a change of 0.92 eV, against a bar of 0.35 and 1.76 for predicting no change", "least_change_taken_as_resolved": "0.95 eV"}, "conduction offset": {"bar": "missed, with a mean error in a change of 0.70 eV, against a bar of 0.35 and 1.42 for predicting no change", "least_change_taken_as_resolved": "0.95 eV"}}}, "known_limit": "Our DFT code often warns that a k-mesh, which is shifted off Γ, lacks the crystal's symmetry. For 107 bulk crystals with that warning, the HSE06 gaps were within 0.1 eV of VASP's. Its effect on the slabs is untested.", "warnings": ["Nothing tests how far the two crystals would react in time, or whether this interface could be grown. Other faces, endings or oxygen contents can give very different values."], "substrate": {"formula": "InSe", "space_group": "R3m", "lattice_lengths_A": [4.022, 4.022, 25.297], "face": "(0001)", "cells_in_the_ending": 1, "outer_planes_before_relaxing": "Se, In at 1.3 Å", "on_the_relaxed_bare_face": "each element's outermost atom lies at a depth of 0.0 Å for Se and 1.3 Å for In", "hse06_gap_eV": 1.12, "r2scan_rvv10_gap_without_spin_orbit_coupling_eV": 0.8, "spin_orbit_coupling_included": true, "bare_ionisation_energy_eV": 5.68, "bare_electron_affinity_eV": 4.55}, "film": {"formula": "BeO", "space_group": "P6_3mc", "lattice_lengths_A": [2.689, 2.689, 4.366], "face": "(10-10)", "cells_in_the_ending": 1, "outer_planes_before_relaxing": "BeO, BeO at 0.8 Å, BeO at 2.3 Å", "on_the_relaxed_bare_face": "each element's outermost atom lies at a depth of 0.0 Å for O and 0.2 Å for Be", "note": "The lattice lengths are the unstrained crystal's, and the bare levels the strained film's.", "hse06_gap_eV": 9.59, "r2scan_rvv10_gap_without_spin_orbit_coupling_eV": 8.51, "spin_orbit_coupling_included": false, "bare_ionisation_energy_eV": 8.53, "bare_electron_affinity_eV": -1.07}, "fit": "7 cells of BeO(10-10) on 6 of InSe(0001), with [2-423] along [10-10], in 84.1 Å² and 268 atoms; the film is strained by +4.5% and −2.1% in the plane and −0.1% along its normal", "values": {"valence_offset_eV": -2.87, "conduction_offset_eV": 5.6, "work_of_separation_J_per_m2": 0.28, "shortest_distance_across_A": 3.11, "interface_dipole_eV": -0.02, "alignment": "straddling (type I), with the lower conduction edge in InSe and the higher valence edge in InSe"}, "standard_errors": {}, "definitions": {"valence_offset_eV": "The film's valence edge less the substrate's.", "conduction_offset_eV": "The film's conduction edge less the substrate's.", "work_of_separation_J_per_m2": "The energy to part the interface into two relaxed slabs, with the film still strained.", "shortest_distance_across_A": "The shortest distance between an atom of the substrate and one of the film.", "interface_dipole_eV": "How far joining raises the film's levels against the substrate's, from where a common vacuum level puts them."}, "search": ["the learned potential PET-MAD, with D3's dispersion, relaxed 32 placings, and has a work of separation of 0.33 J/m² for this one", "InSe ends, before relaxing and in one cell of its face, in Se, In at 1.3 Å", "BeO ends, before relaxing and in one cell of its face, in BeO, BeO at 0.8 Å, BeO at 2.3 Å"], "other_endings": [], "bonding": "shortest distance across 3.11 Å (O–Se, the film's atom first); contacts within 1.17 times their covalent radii and 0.7 Å of both atoms' shortest: none", "structure": {"cell_A": [[0.0, 6.966, 0.0], [-12.066, 0.0, 0.0], [0.0, 0.0, 53.76]], "symbols": "Se In In Se Se In In Se Se In In Se Se In In Se Se In In Se Se In In Se Se In In Se Se In In Se Se In In Se Se In In Se Se In In Se Se In In Se Se In In Se Se In In Se Se In In Se Se In In Se Se In In Se Se In In Se Be O Be O Be O Be O Be O Be O Be O Be O Be O Be O Be O Be O Be O Be O Be O Be O Be O Be O Be O Be O Be O Be O Be O Be O Be O Be O Be O Be O Be O Be O Be O Be O Be O Be O Be O Be O Be O Be O Be O Be O Be O Be O Be O Be O Be O Be O Be O Be O Be O Be O Be O Be O Be O Be O Be O Be O Be O Be O Be O Be O Be O Be O Be O Be O Be O Be O Be O Be O Be O Be O Be O Be O Be O Be O Be O Be O Be O Be O Be O Be O Be O Be O Be O Be O Be O Be O Be O Be O Be O Be O Be O Be O Be O Be O Be O Be O Be O Be O", "substrate_atoms": 72, "positions_from_the_learned_potential_A": [[-6.03, 3.49, 7.03], [-8.04, 2.33, 8.31], [-8.04, 2.32, 11.1], [-4.02, 0.0, 12.37], [-8.04, 2.32, 15.48], [-6.03, 1.16, 16.75], [-6.03, 1.16, 19.54], [-8.04, 2.32, 20.81], [-6.03, 1.16, 23.91], [-8.05, 6.96, 25.19], [-10.05, 3.47, 28.02], [-6.03, 1.18, 29.19], [-8.04, 0.01, 7.03], [-10.05, 5.81, 8.31], [-10.06, 5.81, 11.1], [-6.03, 3.48, 12.37], [-10.06, 5.81, 15.48], [-8.04, 4.64, 16.75], [-8.04, 4.64, 19.54], [-10.06, 5.81, 20.81], [-8.04, 4.64, 23.91], [-10.06, 3.48, 25.2], [-0.01, 0.0, 28.03], [-8.02, 4.62, 29.23], [-2.01, 3.49, 7.03], [-4.02, 2.33, 8.31], [-4.02, 2.32, 11.1], [-0.0, 0.0, 12.37], [-4.02, 2.32, 15.48], [-2.01, 1.16, 16.75], [-2.01, 1.16, 19.54], [-4.02, 2.32, 20.81], [-2.01, 1.16, 23.91], [-4.02, 0.0, 25.16], [-6.05, 3.48, 27.91], [-2.04, 1.18, 29.23], [-4.02, 0.01, 7.03], [-6.03, 5.81, 8.31], [-6.03, 5.81, 11.1], [-2.01, 3.48, 12.37], [-6.03, 5.81, 15.48], [-4.02, 4.64, 16.75], [-4.02, 4.64, 19.54], [-6.03, 5.81, 20.81], [-4.02, 4.64, 23.91], [-6.04, 3.48, 25.15], [-8.04, 6.94, 27.98], [-4.07, 4.67, 29.18], [-10.05, 3.49, 7.03], [-12.06, 2.33, 8.31], [-0.0, 2.32, 11.1], [-8.04, 0.0, 12.37], [-0.0, 2.32, 15.48], [-10.06, 1.16, 16.75], [-10.06, 1.16, 19.54], [0.0, 2.32, 20.81], [-10.06, 1.16, 23.91], [-12.06, 6.97, 25.2], [-2.03, 3.51, 27.99], [-10.04, 1.13, 29.26], [-12.06, 0.01, 7.03], [-2.01, 5.81, 8.31], [-2.01, 5.81, 11.1], [-10.06, 3.48, 12.37], [-2.01, 5.81, 15.48], [-12.07, 4.64, 16.75], [0.0, 4.64, 19.54], [-2.01, 5.81, 20.81], [-0.0, 4.64, 23.91], [-2.01, 3.49, 25.19], [-4.04, 0.02, 27.94], [-0.01, 4.64, 29.27], [-6.95, 6.06, 46.51], [-5.81, 5.08, 46.73], [-4.5, 5.68, 46.1], [-3.2, 4.55, 46.05], [-6.19, 0.18, 44.42], [-4.92, 6.04, 44.45], [-5.36, 4.68, 43.69], [-4.05, 3.55, 43.68], [-7.07, 6.16, 42.14], [-5.78, 5.04, 42.14], [-4.48, 5.67, 41.36], [-3.19, 4.54, 41.35], [-6.21, 0.19, 39.81], [-4.91, 6.04, 39.81], [-5.35, 4.67, 39.03], [-4.05, 3.55, 39.02], [-7.07, 6.16, 37.48], [-5.78, 5.04, 37.49], [-4.48, 5.67, 36.7], [-3.19, 4.54, 36.7], [-6.22, 0.2, 35.15], [-4.91, 6.04, 35.15], [-3.6, 6.65, 34.42], [-2.33, 5.55, 34.39], [-7.09, 6.18, 32.76], [-5.78, 5.05, 32.78], [-4.36, 5.55, 32.33], [-3.22, 4.57, 32.13], [-5.22, 1.08, 46.51], [-4.09, 0.1, 46.73], [-2.78, 0.7, 46.1], [-1.47, 6.54, 46.05], [-4.47, 2.17, 44.42], [-3.2, 1.07, 44.45], [-3.63, 6.67, 43.69], [-2.33, 5.54, 43.68], [-5.35, 1.19, 42.14], [-4.05, 0.07, 42.14], [-2.76, 0.69, 41.36], [-1.47, 6.53, 41.35], [-4.48, 2.18, 39.81], [-3.19, 1.06, 39.81], [-3.62, 6.66, 39.03], [-2.33, 5.54, 39.02], [-5.35, 1.19, 37.48], [-4.05, 0.07, 37.49], [-2.76, 0.69, 36.7], [-1.47, 6.53, 36.7], [-4.49, 2.19, 35.15], [-3.19, 1.06, 35.15], [-1.88, 1.67, 34.42], [-0.61, 0.57, 34.39], [-5.36, 1.2, 32.75], [-4.05, 0.07, 32.78], [-2.63, 0.58, 32.31], [-1.5, 6.56, 32.11], [-8.67, 4.07, 46.51], [-7.54, 3.08, 46.73], [-6.22, 3.69, 46.1], [-4.92, 2.56, 46.05], [-7.92, 5.16, 44.42], [-6.65, 4.05, 44.45], [-7.08, 2.69, 43.69], [-5.78, 1.56, 43.68], [-8.79, 4.17, 42.14], [-7.5, 3.05, 42.14], [-6.21, 3.68, 41.36], [-4.91, 2.55, 41.35], [-7.93, 5.17, 39.81], [-6.64, 4.05, 39.81], [-7.07, 2.68, 39.03], [-5.78, 1.56, 39.02], [-8.79, 4.17, 37.48], [-7.5, 3.05, 37.49], [-6.21, 3.68, 36.7], [-4.91, 2.55, 36.7], [-7.94, 5.18, 35.15], [-6.64, 4.05, 35.15], [-5.33, 4.66, 34.43], [-4.06, 3.55, 34.39], [-8.81, 4.19, 32.75], [-7.5, 3.06, 32.79], [-6.08, 3.57, 32.33], [-4.95, 2.59, 32.1], [-0.05, 0.08, 46.51], [-10.99, 6.07, 46.73], [-9.67, 6.67, 46.1], [-8.37, 5.54, 46.05], [-11.36, 1.17, 44.42], [-10.09, 0.07, 44.45], [-10.53, 5.68, 43.69], [-9.23, 4.55, 43.68], [-0.17, 0.19, 42.14], [-10.95, 6.04, 42.14], [-9.66, 6.66, 41.36], [-8.36, 5.54, 41.35], [-11.38, 1.19, 39.81], [-10.09, 0.07, 39.81], [-10.52, 5.67, 39.03], [-9.22, 4.54, 39.02], [-0.17, 0.19, 37.48], [-10.95, 6.04, 37.49], [-9.66, 6.66, 36.7], [-8.36, 5.54, 36.7], [-11.39, 1.2, 35.15], [-10.09, 0.07, 35.15], [-8.78, 0.68, 34.43], [-7.51, 6.54, 34.4], [-0.19, 0.2, 32.74], [-10.96, 6.04, 32.78], [-9.54, 6.56, 32.33], [-8.41, 5.58, 32.13], [-10.39, 2.07, 46.51], [-9.26, 1.09, 46.73], [-7.95, 1.7, 46.1], [-6.64, 0.57, 46.05], [-9.64, 3.16, 44.42], [-8.37, 2.06, 44.45], [-8.8, 0.7, 43.69], [-7.5, 6.54, 43.68], [-10.52, 2.18, 42.14], [-9.22, 1.06, 42.14], [-7.93, 1.69, 41.36], [-6.64, 0.56, 41.35], [-9.65, 3.18, 39.81], [-8.36, 2.06, 39.81], [-8.79, 0.69, 39.03], [-7.5, 6.53, 39.02], [-10.52, 2.18, 37.48], [-9.22, 1.06, 37.49], [-7.93, 1.69, 36.7], [-6.64, 0.56, 36.7], [-9.67, 3.19, 35.15], [-8.36, 2.06, 35.15], [-7.05, 2.67, 34.43], [-5.78, 1.57, 34.39], [-10.53, 2.2, 32.74], [-9.23, 1.07, 32.8], [-7.81, 1.58, 32.35], [-6.68, 0.6, 32.13], [-1.77, 5.06, 46.51], [-0.64, 4.08, 46.73], [-11.39, 4.68, 46.1], [-10.09, 3.55, 46.05], [-1.02, 6.15, 44.42], [-11.82, 5.05, 44.45], [-0.19, 3.68, 43.69], [-10.95, 2.56, 43.68], [-1.9, 5.17, 42.14], [-0.6, 4.05, 42.14], [-11.38, 4.67, 41.36], [-10.09, 3.55, 41.35], [-1.04, 6.16, 39.81], [-11.81, 5.04, 39.81], [-0.17, 3.68, 39.03], [-10.95, 2.55, 39.02], [-1.9, 5.17, 37.48], [-0.6, 4.05, 37.49], [-11.38, 4.67, 36.7], [-10.09, 3.55, 36.7], [-1.05, 6.17, 35.15], [-11.81, 5.05, 35.15], [-10.5, 5.65, 34.42], [-9.23, 4.55, 34.39], [-1.91, 5.18, 32.75], [-0.6, 4.05, 32.8], [-11.26, 4.57, 32.3], [-10.12, 3.58, 32.1], [-3.5, 3.07, 46.51], [-2.37, 2.09, 46.73], [-1.05, 2.69, 46.1], [-11.81, 1.56, 46.05], [-2.75, 4.16, 44.42], [-1.47, 3.06, 44.45], [-1.91, 1.69, 43.69], [-0.61, 0.57, 43.68], [-3.62, 3.18, 42.14], [-2.33, 2.06, 42.14], [-1.04, 2.68, 41.36], [-11.81, 1.56, 41.35], [-2.76, 4.17, 39.81], [-1.47, 3.05, 39.81], [-1.9, 1.69, 39.03], [-0.6, 0.56, 39.02], [-3.62, 3.18, 37.48], [-2.33, 2.06, 37.49], [-1.04, 2.68, 36.7], [-11.81, 1.56, 36.7], [-2.77, 4.18, 35.15], [-1.47, 3.05, 35.15], [-0.16, 3.66, 34.42], [-10.96, 2.56, 34.39], [-3.63, 3.18, 32.75], [-2.33, 2.05, 32.79], [-0.91, 2.57, 32.34], [-11.85, 1.59, 32.1]], "relaxed_positions_A": [[-6.03, 3.49, 7.03], [-8.04, 2.33, 8.31], [-8.04, 2.32, 11.1], [-4.02, 0.0, 12.37], [-8.04, 2.32, 15.48], [-6.03, 1.16, 16.75], [-6.03, 1.16, 19.54], [-8.04, 2.32, 20.81], [-6.03, 1.16, 23.91], [-8.04, 6.96, 25.18], [-10.05, 3.46, 28.01], [-6.03, 1.18, 29.17], [-8.04, 0.01, 7.03], [-10.05, 5.81, 8.31], [-10.06, 5.81, 11.1], [-6.03, 3.48, 12.37], [-10.06, 5.81, 15.48], [-8.04, 4.64, 16.75], [-8.04, 4.64, 19.54], [-10.06, 5.81, 20.81], [-8.04, 4.64, 23.91], [-10.06, 3.48, 25.2], [-0.0, 0.01, 28.02], [-8.01, 4.61, 29.21], [-2.01, 3.49, 7.03], [-4.02, 2.33, 8.31], [-4.02, 2.32, 11.1], [0.0, 0.0, 12.37], [-4.02, 2.32, 15.48], [-2.01, 1.16, 16.75], [-2.01, 1.16, 19.54], [-4.02, 2.32, 20.81], [-2.01, 1.16, 23.91], [-4.02, 0.0, 25.15], [-6.04, 3.48, 27.88], [-2.05, 1.19, 29.24], [-4.02, 0.01, 7.03], [-6.03, 5.81, 8.31], [-6.03, 5.81, 11.1], [-2.01, 3.48, 12.37], [-6.03, 5.81, 15.48], [-4.02, 4.64, 16.75], [-4.02, 4.64, 19.54], [-6.03, 5.81, 20.81], [-4.02, 4.64, 23.91], [-6.03, 3.48, 25.14], [-8.03, 6.94, 27.95], [-4.08, 4.68, 29.17], [-10.05, 3.49, 7.03], [-12.06, 2.33, 8.31], [0.0, 2.32, 11.1], [-8.04, 0.0, 12.37], [0.0, 2.32, 15.48], [-10.06, 1.16, 16.75], [-10.06, 1.16, 19.54], [0.0, 2.32, 20.81], [-10.06, 1.16, 23.91], [-12.07, 6.97, 25.2], [-2.03, 3.51, 27.98], [-10.02, 1.12, 29.27], [-12.06, 0.01, 7.03], [-2.01, 5.81, 8.31], [-2.01, 5.81, 11.1], [-10.06, 3.48, 12.37], [-2.01, 5.81, 15.48], [-12.07, 4.64, 16.75], [0.0, 4.64, 19.54], [-2.01, 5.81, 20.81], [0.0, 4.64, 23.91], [-2.01, 3.49, 25.18], [-4.04, 0.03, 27.91], [-0.0, 4.64, 29.28], [-6.95, 6.06, 46.53], [-5.82, 5.08, 46.75], [-4.5, 5.68, 46.12], [-3.2, 4.55, 46.07], [-6.19, 0.18, 44.44], [-4.92, 6.05, 44.47], [-5.36, 4.68, 43.71], [-4.06, 3.55, 43.71], [-7.07, 6.16, 42.16], [-5.78, 5.04, 42.16], [-4.48, 5.67, 41.38], [-3.19, 4.54, 41.37], [-6.21, 0.19, 39.83], [-4.91, 6.04, 39.84], [-5.35, 4.67, 39.05], [-4.05, 3.55, 39.05], [-7.07, 6.16, 37.5], [-5.78, 5.04, 37.51], [-4.48, 5.67, 36.72], [-3.19, 4.54, 36.72], [-6.22, 0.2, 35.17], [-4.91, 6.04, 35.17], [-3.6, 6.65, 34.43], [-2.33, 5.55, 34.41], [-7.09, 6.18, 32.77], [-5.78, 5.04, 32.8], [-4.36, 5.55, 32.32], [-3.22, 4.57, 32.16], [-5.22, 1.08, 46.53], [-4.09, 0.1, 46.75], [-2.78, 0.7, 46.12], [-1.47, 6.54, 46.07], [-4.47, 2.17, 44.44], [-3.2, 1.07, 44.47], [-3.63, 6.67, 43.71], [-2.33, 5.54, 43.71], [-5.35, 1.19, 42.16], [-4.05, 0.07, 42.16], [-2.76, 0.69, 41.38], [-1.47, 6.53, 41.37], [-4.48, 2.18, 39.83], [-3.19, 1.06, 39.84], [-3.62, 6.66, 39.05], [-2.33, 5.54, 39.05], [-5.35, 1.19, 37.5], [-4.05, 0.07, 37.51], [-2.76, 0.69, 36.72], [-1.47, 6.53, 36.72], [-4.5, 2.19, 35.17], [-3.19, 1.06, 35.17], [-1.88, 1.67, 34.43], [-0.61, 0.57, 34.41], [-5.36, 1.2, 32.75], [-4.05, 0.07, 32.78], [-2.63, 0.58, 32.3], [-1.5, 6.56, 32.13], [-8.67, 4.07, 46.53], [-7.54, 3.09, 46.75], [-6.22, 3.69, 46.12], [-4.92, 2.56, 46.07], [-7.92, 5.16, 44.44], [-6.65, 4.06, 44.47], [-7.08, 2.69, 43.71], [-5.78, 1.56, 43.71], [-8.79, 4.17, 42.16], [-7.5, 3.05, 42.16], [-6.21, 3.68, 41.38], [-4.92, 2.55, 41.37], [-7.93, 5.17, 39.83], [-6.64, 4.05, 39.84], [-7.07, 2.68, 39.05], [-5.78, 1.56, 39.05], [-8.79, 4.17, 37.5], [-7.5, 3.05, 37.51], [-6.21, 3.68, 36.72], [-4.92, 2.55, 36.72], [-7.95, 5.18, 35.17], [-6.64, 4.05, 35.17], [-5.33, 4.66, 34.44], [-4.06, 3.55, 34.41], [-8.82, 4.19, 32.75], [-7.5, 3.06, 32.8], [-6.09, 3.57, 32.32], [-4.95, 2.59, 32.12], [-0.05, 0.09, 46.53], [-10.99, 6.07, 46.75], [-9.67, 6.67, 46.12], [-8.37, 5.54, 46.07], [-11.36, 1.18, 44.44], [-10.09, 0.07, 44.47], [-10.53, 5.68, 43.71], [-9.23, 4.55, 43.71], [-0.18, 0.19, 42.16], [-10.95, 6.04, 42.16], [-9.66, 6.66, 41.38], [-8.36, 5.54, 41.37], [-11.38, 1.19, 39.83], [-10.09, 0.07, 39.84], [-10.52, 5.67, 39.05], [-9.22, 4.54, 39.05], [-0.18, 0.19, 37.5], [-10.95, 6.04, 37.51], [-9.66, 6.66, 36.72], [-8.36, 5.54, 36.72], [-11.39, 1.2, 35.16], [-10.09, 0.07, 35.17], [-8.78, 0.68, 34.44], [-7.51, 6.54, 34.42], [-0.19, 0.2, 32.75], [-10.95, 6.04, 32.79], [-9.54, 6.57, 32.32], [-8.41, 5.59, 32.15], [-10.39, 2.08, 46.53], [-9.26, 1.1, 46.75], [-7.95, 1.7, 46.12], [-6.64, 0.57, 46.07], [-9.64, 3.17, 44.44], [-8.37, 2.06, 44.47], [-8.81, 0.7, 43.71], [-7.5, 6.54, 43.71], [-10.52, 2.18, 42.16], [-9.22, 1.06, 42.16], [-7.93, 1.69, 41.38], [-6.64, 0.56, 41.37], [-9.66, 3.18, 39.83], [-8.36, 2.06, 39.84], [-8.79, 0.69, 39.05], [-7.5, 6.53, 39.05], [-10.52, 2.18, 37.5], [-9.22, 1.06, 37.51], [-7.93, 1.69, 36.72], [-6.64, 0.56, 36.72], [-9.67, 3.19, 35.16], [-8.36, 2.06, 35.17], [-7.05, 2.67, 34.44], [-5.78, 1.57, 34.41], [-10.54, 2.2, 32.75], [-9.23, 1.07, 32.81], [-7.82, 1.58, 32.34], [-6.69, 0.6, 32.15], [-1.77, 5.06, 46.53], [-0.64, 4.08, 46.75], [-11.4, 4.68, 46.12], [-10.09, 3.55, 46.07], [-1.02, 6.15, 44.44], [-11.82, 5.05, 44.47], [-0.19, 3.69, 43.71], [-10.95, 2.56, 43.71], [-1.9, 5.17, 42.16], [-0.61, 4.05, 42.16], [-11.38, 4.67, 41.38], [-10.09, 3.55, 41.37], [-1.04, 6.16, 39.83], [-11.81, 5.04, 39.84], [-0.18, 3.68, 39.05], [-10.95, 2.55, 39.05], [-1.9, 5.17, 37.5], [-0.61, 4.05, 37.51], [-11.38, 4.67, 36.72], [-10.09, 3.55, 36.72], [-1.05, 6.17, 35.17], [-11.81, 5.04, 35.17], [-10.51, 5.65, 34.43], [-9.23, 4.55, 34.41], [-1.9, 5.18, 32.76], [-0.6, 4.04, 32.81], [-11.27, 4.57, 32.28], [-10.12, 3.59, 32.11], [-3.5, 3.07, 46.53], [-2.37, 2.09, 46.75], [-1.05, 2.69, 46.12], [-11.81, 1.56, 46.07], [-2.75, 4.16, 44.44], [-1.48, 3.06, 44.47], [-1.91, 1.7, 43.71], [-0.61, 0.57, 43.71], [-3.62, 3.18, 42.16], [-2.33, 2.06, 42.16], [-1.04, 2.68, 41.38], [-11.81, 1.56, 41.37], [-2.76, 4.17, 39.83], [-1.47, 3.05, 39.84], [-1.9, 1.69, 39.05], [-0.61, 0.56, 39.05], [-3.62, 3.18, 37.5], [-2.33, 2.06, 37.51], [-1.04, 2.68, 36.72], [-11.81, 1.56, 36.72], [-2.77, 4.18, 35.17], [-1.47, 3.05, 35.17], [-0.16, 3.66, 34.43], [-10.95, 2.56, 34.4], [-3.63, 3.18, 32.76], [-2.33, 2.05, 32.8], [-0.92, 2.57, 32.33], [-11.85, 1.6, 32.12]], "largest_force_eV_per_A": 0.045}, "run_times": ["structure search with the learned potential PET-MAD and D3 (268 atoms): 787 s on 16 vCPUs (AMD EPYC).", "r²SCAN+rVV10 potentials and edges of a bulk crystal in our DFT code, 2 runs (4 atoms): 3 to 8 s each on 16 vCPUs (AMD EPYC, Intel Xeon).", "HSE06 band edges of a bulk crystal in our DFT code, 2 runs (4 atoms): 4 to 13 s each on 16 vCPUs (AMD EPYC).", "r²SCAN+rVV10 relaxation of a slab in our DFT code, 3 runs (72 to 268 atoms): 37 to 473 s each on 16 vCPUs (AMD EPYC, Intel Xeon).", "r²SCAN+rVV10 single point of a slab in our DFT code, 3 runs (72 to 268 atoms): 51 to 291 s each on 16 vCPUs (AMD EPYC)."]}